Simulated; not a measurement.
{"formula": "Bi6MgNb3O18", "space_group": "P1", "property": "orbital make-up of the electronic states", "method": {"name": "r²SCAN, with Löwdin's projections of the states", "program": "our DFT code", "known_error": "In our tests on 61 crystals, our DFT code and VASP agreed within 0.05 eV on a centre and 1 point on a share nine times in ten, but another choice of orbitals often changes a share by 10 to 60% of itself, and typically moves a centre by 0.1 eV, or by 0.3 for an early metal's d and 0.7 for a metal's p."}, "notes": ["Our DFT code projects the states on free atoms' orbitals, made orthogonal by Löwdin's method, and our own script averages over energy, so counts and shares are approximate.", "A shell's centre is the mean energy of the middle 80% of its filled states, over all its element's atoms, and its marks are the means around their 10% and 90% points. Its count includes its share of the bonds, so a formally empty shell has one too.", "What a shell has below the lowest energy that is counted, as in the 2s bands of N, O and F, is left out, so its count can be short.", "Energies are from the valence-band top, and states are counted down to −12 eV, or −17 for Bi 6s. A shell may have gaps between its marks, so its centre is a mean and needn't be a level. Weight in a distant band can pull a mark far out, and the centre too.", "The shares of the highest filled and the lowest empty state are means over any states that are degenerate with them. Those within 0.3 eV can differ, since a flatter band nearby can outweigh that state.", "The rest of the states lies in shells that aren't named, such as most elements' outer s, or in no orbital, as between the atoms. Most metals' empty p shells aren't projected on, so their neighbours' counts and shares take in part of that weight.", "These states are calculated without spin–orbit coupling, which would split Bi 6p.", "The remaining notes are on the crystal's structure and ground state.", "r²SCAN can choose the wrong magnetic order, or give one to a crystal that really has none."], "caution": "The crystal's structure or ground state is in some doubt; see the notes after the results.", "structure": {"cell": {"a": 5.419, "b": 5.507, "c": 13.266, "alpha": 90.53, "beta": 101.63, "gamma": 89.78}, "sites": [["Bi", "1a", 0, 0, 0], ["Bi", "1a", 0.0309, 0.5197, 0.196], ["Bi", "1a", 0.2471, 0.5107, 0.623], ["Bi", "1a", 0.4319, 0.4578, 0.9973], ["Bi", "1a", 0.5773, 0.9964, 0.1995], ["Bi", "1a", 0.7494, 0.0205, 0.6192], ["Mg", "1a", 0.332, 0.072, 0.7781], ["Nb", "1a", 0.1611, 0.0618, 0.434], ["Nb", "1a", 0.6564, 0.5651, 0.4313], ["Nb", "1a", 0.8243, 0.5766, 0.7821], ["O", "1a", 0.0106, 0.3143, 0.7251], ["O", "1a", 0.0915, 0.7856, 0.7218], ["O", "1a", 0.2338, 0.2763, 0.103], ["O", "1a", 0.2595, 0.7697, 0.1037], ["O", "1a", 0.3262, 0.0966, 0.9266], ["O", "1a", 0.3262, 0.1236, 0.6029], ["O", "1a", 0.3715, 0.3675, 0.4244], ["O", "1a", 0.4616, 0.8784, 0.4325], ["O", "1a", 0.5168, 0.4064, 0.7727], ["O", "1a", 0.6661, 0.8966, 0.7709], ["O", "1a", 0.6373, 0.6094, 0.6006], ["O", "1a", 0.6685, 0.5882, 0.2958], ["O", "1a", 0.7396, 0.2764, 0.1077], ["O", "1a", 0.7705, 0.7749, 0.1086], ["O", "1a", 0.9125, 0.3148, 0.479], ["O", "1a", 0.977, 0.8007, 0.4851], ["O", "1a", 0.968, 0.5688, 0.9189], ["O", "1a", 1.0097, 0.055, 0.2988]], "relaxed_in": "r²SCAN", "starting_structure": "a guess, made by putting other elements into another crystal's structure, and relaxing or resizing it with learned potentials"}, "values": {"filled_shells": {"Bi 6s": {"electrons_per_atom": 1.7, "centre_eV": -8.03, "lower_mark_eV": -9.8, "upper_mark_eV": -0.8}, "Bi 6p": {"electrons_per_atom": 1.3, "centre_eV": -3.5, "lower_mark_eV": -5.2, "upper_mark_eV": -1.2}, "Nb 4d": {"electrons_per_atom": 2.5, "centre_eV": -3.99, "lower_mark_eV": -5.4, "upper_mark_eV": -2.1}, "O 2p": {"electrons_per_atom": 4.9, "centre_eV": -2.59, "lower_mark_eV": -5.1, "upper_mark_eV": -0.8}}, "shares_within_0.3_eV_of_the_valence_band_top_percent": {"O 2p": 76, "Bi 6s": 15, "Bi 6p": 5, "Nb 4d": 1, "the rest": 2}, "shares_within_0.3_eV_of_the_conduction_band_bottom_percent": {"O 2p": 73, "Bi 6s": 18, "Bi 6p": 3, "Nb 4d": 3, "the rest": 3}, "shares_of_the_highest_filled_state_percent": {"O 2p": 75, "Bi 6s": 15, "Bi 6p": 8, "the rest": 2}, "shares_of_the_lowest_empty_state_percent": {"O 2p": 74, "Bi 6s": 15, "Bi 6p": 3, "Nb 4d": 2, "the rest": 6}, "other_spins_edge_below_the_valence_band_top_eV": 0.0, "other_spins_edge_above_the_conduction_band_bottom_eV": 2.31, "top_and_bottom_have_opposite_spins": false}, "ground_state": {"method": "r²SCAN", "program": "our DFT code", "energy_above_hull_meV_per_atom": 24, "magnetic_order": "ferromagnetic", "kind_of_order_is_decided_in_this_method": false}, "notes_on_the_results": {"notes": ["The remaining notes are on the crystal's structure and ground state.", "The magnetic order is undecided, since the lowest states are too close to rank with confidence.", "In r²SCAN, a gap as narrow as this crystal's is often half the real one, or less."]}, "run_times": {"this_property": ["Our DFT code, r²SCAN single point with density of states (28 atoms, 108 k-points, 550-point k-mesh for the density of states, spin-polarised): 15 min on 16 vCPUs (AMD EPYC)."]}}